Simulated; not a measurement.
{"material": "P2₁2₁2₁ Rb₂Se₅(001) on R-3c Ba₃W₂O₉(01-12)", "family": "junctions of semiconductors and insulators", "design": {"substrate": "Ba3W2O9", "film": "Rb2Se5", "fit": 1}, "method": "Our DFT code. r²SCAN+rVV10 with PAW at 480 eV and a dipole correction, on two stoichiometric slabs that meet at one interface, in vacuum. A metal's slab is about 12 Å thick, and another's about 18 to 22 Å, or less in the densest crystals. The learned potential PET-MAD, with D3, thins the strained film, relaxes each slab's far face, and searches the placings of a few stored endings. It moves a magnetic metal, and some other magnets, only as a whole, and those thin as a usual metal does. For up to three pairs of endings, DFT then relaxes up to 6 Å on each side of the interface, with the rest of the film rigid, and the same atoms of each slab alone. The values are those of the pair with the highest work of separation less the cost of its two cuts, which is the potential's less what the bare slabs gain in DFT. Band edges are the unstrained bulk crystals' in HSE06, plus spin–orbit shifts from r²SCAN in VASP where an element is as heavy as Cu (in a magnet, only with Se, Br, Te or I). They are lined up by the atoms' potentials in each slab's middle, and followed to the interface along any field there. Where a metal's carriers enter r²SCAN's own bands, they are read just behind the relaxed atoms. The crystals were relaxed once beforehand in VASP's r²SCAN+rVV10, and PET-MAD ranked their faces.", "check_against_measurements": {"summary": "The valence offsets were compared with published measurements on 103 pairs, whatever face was measured, and the conduction offsets on 40, many of them derived from measured gaps. They were 0.91 and 0.93 eV off (root mean square). Half of the valence offsets were within 0.38 eV, but 19 missed by over 1 eV, and the worst by 3.9 eV. Sorted afterwards, those with a face that is said to be made neutral by a partly filled plane, or with a warning of a field, did no better than predicting no change, and those with a gap of over 6 eV were about 1.2 eV off. The work and the dipole are unchecked. About a fifth of the library was added after this comparison: most of its magnets, ordered alloys and semimetals, every crystal of over 24 atoms, and those with Pr, Nd or a noble gas.", "properties": {"valence offset": {"bar": "missed, with a mean error in a change of 0.92 eV, against a bar of 0.35 and 1.76 for predicting no change", "least_change_taken_as_resolved": "0.95 eV"}, "conduction offset": {"bar": "missed, with a mean error in a change of 0.70 eV, against a bar of 0.35 and 1.42 for predicting no change", "least_change_taken_as_resolved": "0.95 eV"}}}, "no_result": "The band edges of bulk Rb₂Se₅ couldn't be calculated, so no DFT was run on the interface. The electrons did not reach self-consistency.", "run_times": ["r²SCAN+rVV10 potentials and edges of a bulk crystal in our DFT code, 2 runs (28 atoms): 11 to 22 s each on 16 vCPUs (AMD EPYC, Intel Xeon).", "HSE06 band edges of a bulk crystal in our DFT code, 2 runs (28 atoms): 9 to 33 s each on 60 vCPUs (AMD EPYC).", "structure search with the learned potential PET-MAD and D3 (350 atoms): 1,063 s on 16 vCPUs (AMD EPYC)."]}